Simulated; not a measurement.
{"series": "Diffusion of H as an interstitial along grain boundaries of RhAl (CsCl type)", "what_changes": "the boundary", "about": "These values are gathered from the members' own records, and the series may have further members that aren't given here. A pair of members is compared in the methods that have both. The methods disagree on it if two put it in opposite orders, each by more than any stated margin, and it's otherwise too close to tell if one is within that margin. Signs are counted likewise. A percentage is null where the mean size is within the margin. Agreement between methods doesn't show that they're right.", "quantities": [{"quantity": "migration barrier in the easiest direction, in eV", "methods_and_checks": ["r²SCAN forms and saddles in the DFT code, from a learned potential's search, with the other methods as single points on those structures, scaled to their own lattices. They're at 0 K, with one defect in a small periodic cell. Each migration barrier counts from the lowest state in its own cell, so a boundary that binds the mover can have a higher one than the crystal and still carry more. A migration barrier leaves out the cost of forming the defect. Antisites weren't sought beside a guest, while one of the host's own defects stands for any small group that was found with that atom less or more. Too few measurements could be compared to pass or fail our migration barriers in conducting compounds. The mean error of r²SCAN was 1.56 eV for 3 loosely measured activation energies of guests in films of TiN (205% of their size, with all of ours too high). Such measurements disagree widely, and a film may have open gaps between its grains."], "members": [{"member": "Σ3 (112)[1-10] symmetric tilt boundary", "r²SCAN": 0.87, "PBEsol": 0.85, "RPBE": 0.8}, {"member": "Σ5 (310)[001] symmetric tilt boundary", "r²SCAN": 0.29, "PBEsol": 0.24, "RPBE": 0.24}, {"member": "Σ3 (111)[1-10] symmetric tilt boundary", "r²SCAN": 0.66, "PBEsol": 0.81, "RPBE": 0.62}], "agreement": {"margin": 0.05, "all methods": {"on_each_member's_sign": {"agree": 3, "disagree": 0}, "on_each_pair's_order": {"agree": 2, "disagree": 0, "too_close_to_tell": 1}}, "PBEsol against r²SCAN": {"on_each_member's_sign": {"agree": 3, "disagree": 0}, "on_each_pair's_order": {"agree": 2, "disagree": 0, "too_close_to_tell": 1}, "mean_difference": 0.0267, "mean_absolute_difference_as_percent_of_the_mean_size": 12.1, "mean_absolute_difference_in_changes_between_members_as_percent_of_their_mean_size": 34.5}, "RPBE against r²SCAN": {"on_each_member's_sign": {"agree": 3, "disagree": 0}, "on_each_pair's_order": {"agree": 3, "disagree": 0}, "mean_difference": -0.0533, "mean_absolute_difference_as_percent_of_the_mean_size": 8.8, "mean_absolute_difference_in_changes_between_members_as_percent_of_their_mean_size": 5.2}}}, {"quantity": "segregation energy of the lowest state, in eV (negative where it's bound)", "methods_and_checks": ["r²SCAN forms and saddles in the DFT code, from a learned potential's search, with the other methods as single points on those structures, scaled to their own lattices. They're at 0 K, with one defect in a small periodic cell. Each migration barrier counts from the lowest state in its own cell, so a boundary that binds the mover can have a higher one than the crystal and still carry more. A migration barrier leaves out the cost of forming the defect. Antisites weren't sought beside a guest, while one of the host's own defects stands for any small group that was found with that atom less or more. Too few measurements could be compared to pass or fail our migration barriers in conducting compounds. The mean error of r²SCAN was 1.56 eV for 3 loosely measured activation energies of guests in films of TiN (205% of their size, with all of ours too high). Such measurements disagree widely, and a film may have open gaps between its grains."], "members": [{"member": "Σ3 (112)[1-10] symmetric tilt boundary", "r²SCAN": -1.02, "PBEsol": -0.97, "RPBE": -0.93}, {"member": "Σ5 (310)[001] symmetric tilt boundary", "r²SCAN": -1.47, "PBEsol": -1.42, "RPBE": -1.3}, {"member": "Σ3 (111)[1-10] symmetric tilt boundary", "r²SCAN": -0.94, "PBEsol": -0.99, "RPBE": -0.84}], "agreement": {"margin": 0.05, "all methods": {"on_each_member's_sign": {"agree": 3, "disagree": 0}, "on_each_pair's_order": {"agree": 2, "disagree": 0, "too_close_to_tell": 1}}, "PBEsol against r²SCAN": {"on_each_member's_sign": {"agree": 3, "disagree": 0}, "on_each_pair's_order": {"agree": 2, "disagree": 0, "too_close_to_tell": 1}, "mean_difference": 0.0167, "mean_absolute_difference_as_percent_of_the_mean_size": 4.4, "mean_absolute_difference_in_changes_between_members_as_percent_of_their_mean_size": 18.9}, "RPBE against r²SCAN": {"on_each_member's_sign": {"agree": 3, "disagree": 0}, "on_each_pair's_order": {"agree": 3, "disagree": 0}, "mean_difference": 0.12, "mean_absolute_difference_as_percent_of_the_mean_size": 10.5, "mean_absolute_difference_in_changes_between_members_as_percent_of_their_mean_size": 15.1}}}, {"quantity": "migration barrier in the easiest direction less the perfect crystal's, in eV", "methods_and_checks": ["r²SCAN forms and saddles in the DFT code, from a learned potential's search, with the other methods as single points on those structures, scaled to their own lattices. They're at 0 K, with one defect in a small periodic cell. Each migration barrier counts from the lowest state in its own cell, so a boundary that binds the mover can have a higher one than the crystal and still carry more. A migration barrier leaves out the cost of forming the defect. Antisites weren't sought beside a guest, while one of the host's own defects stands for any small group that was found with that atom less or more. Too few measurements could be compared to pass or fail our migration barriers in conducting compounds. The mean error of r²SCAN was 1.56 eV for 3 loosely measured activation energies of guests in films of TiN (205% of their size, with all of ours too high). Such measurements disagree widely, and a film may have open gaps between its grains."], "members": [{"member": "Σ3 (112)[1-10] symmetric tilt boundary", "r²SCAN": 0.53, "PBEsol": 0.49, "RPBE": 0.46}, {"member": "Σ5 (310)[001] symmetric tilt boundary", "r²SCAN": -0.05, "PBEsol": -0.12, "RPBE": -0.09}, {"member": "Σ3 (111)[1-10] symmetric tilt boundary", "r²SCAN": 0.31, "PBEsol": 0.46, "RPBE": 0.28}], "agreement": {"margin": 0.05, "all methods": {"on_each_member's_sign": {"agree": 2, "disagree": 0, "too_close_to_tell": 1}, "on_each_pair's_order": {"agree": 2, "disagree": 0, "too_close_to_tell": 1}}, "PBEsol against r²SCAN": {"on_each_member's_sign": {"agree": 2, "disagree": 0, "too_close_to_tell": 1}, "on_each_pair's_order": {"agree": 2, "disagree": 0, "too_close_to_tell": 1}, "mean_difference": 0.0133, "mean_absolute_difference_as_percent_of_the_mean_size": 29.2, "mean_absolute_difference_in_changes_between_members_as_percent_of_their_mean_size": 37.9}, "RPBE against r²SCAN": {"on_each_member's_sign": {"agree": 2, "disagree": 0, "too_close_to_tell": 1}, "on_each_pair's_order": {"agree": 3, "disagree": 0}, "mean_difference": -0.0467, "mean_absolute_difference_as_percent_of_the_mean_size": 15.7, "mean_absolute_difference_in_changes_between_members_as_percent_of_their_mean_size": 6.9}}}, {"quantity": "activation energy of that mover's dilute flux in the easiest direction less the perfect crystal's, in eV (with the segregation energy counted)", "methods_and_checks": ["r²SCAN forms and saddles in the DFT code, from a learned potential's search, with the other methods as single points on those structures, scaled to their own lattices. They're at 0 K, with one defect in a small periodic cell. Each migration barrier counts from the lowest state in its own cell, so a boundary that binds the mover can have a higher one than the crystal and still carry more. A migration barrier leaves out the cost of forming the defect. Antisites weren't sought beside a guest, while one of the host's own defects stands for any small group that was found with that atom less or more. Too few measurements could be compared to pass or fail our migration barriers in conducting compounds. The mean error of r²SCAN was 1.56 eV for 3 loosely measured activation energies of guests in films of TiN (205% of their size, with all of ours too high). Such measurements disagree widely, and a film may have open gaps between its grains."], "members": [{"member": "Σ3 (112)[1-10] symmetric tilt boundary", "r²SCAN": -0.49, "PBEsol": -0.48, "RPBE": -0.46}, {"member": "Σ5 (310)[001] symmetric tilt boundary", "r²SCAN": -1.51, "PBEsol": -1.54, "RPBE": -1.39}, {"member": "Σ3 (111)[1-10] symmetric tilt boundary", "r²SCAN": -0.62, "PBEsol": -0.53, "RPBE": -0.56}], "agreement": {"margin": 0.05, "all methods": {"on_each_member's_sign": {"agree": 3, "disagree": 0}, "on_each_pair's_order": {"agree": 2, "disagree": 0, "too_close_to_tell": 1}}, "PBEsol against r²SCAN": {"on_each_member's_sign": {"agree": 3, "disagree": 0}, "on_each_pair's_order": {"agree": 2, "disagree": 0, "too_close_to_tell": 1}, "mean_difference": 0.0233, "mean_absolute_difference_as_percent_of_the_mean_size": 5.0, "mean_absolute_difference_in_changes_between_members_as_percent_of_their_mean_size": 11.8}, "RPBE against r²SCAN": {"on_each_member's_sign": {"agree": 3, "disagree": 0}, "on_each_pair's_order": {"agree": 3, "disagree": 0}, "mean_difference": 0.07, "mean_absolute_difference_as_percent_of_the_mean_size": 8.0, "mean_absolute_difference_in_changes_between_members_as_percent_of_their_mean_size": 8.8}}}]}